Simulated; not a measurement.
{"property": "cleavage with guests", "host": "RuAl", "host_structure": "B2", "plane": "(1 1 0)", "guest": "W on Al sites", "coverage": "1.99 per nm², which is 1 in 4 of the plane's own cells", "series": ["The cleavage of B2 RuAl on (1 1 0), with guests on Al sites, 1 in 4 cells", "The cleavage of B2 RuAl on (1 1 0), with W on Al sites"], "definition": "The guests lie in an ordered sheet at the cut. The work of separation is the energy to part the crystal at a cut, per unit area, and so is the sum of the two new faces' energies. The rigid one moves the two sides apart with no atom relaxed, and the traction is its slope with the opening. The relaxed work's change for each guest is the guest's energy on the new face less that in the crystal, which is the segregation energy in Rice and Wang's theory of embrittlement. A negative one weakens the crystal. The number of guests is fixed, as in a fast fracture, and every cell is neutral. The relaxed work takes them from their lowest form in the crystal to their lowest on a face, and the rigid one parts the crystal as it has relaxed around them. The rigid values are those of one cut. The cut one layer further along, or one that leaves the guests on the other half, can be weaker. Other defects of the same atoms in the crystal, such as an interstitial guest beside a vacancy, weren't searched, and may be lower. The z axis is the plane's normal, so a slab's upper face is (1 1 0).", "method": "r²SCAN in VASP 6.6.1 (a patched build), on 56 sites that are 14.8 Å thick, in a cell of 7.30 × 7.30 Å at 71°, with about 12.5 Å of vacuum once they're apart. The learned potential PET-MAD ranked the plane's cuts, of which r²SCAN's lowest was taken, and searched the clean faces for a reconstruction in this cell. It then relaxed the guest from the faces' outermost Al sites, and from each sort of Al site in the crystal, in 22 relaxations. r²SCAN relaxed the lowest forms, and every value and structure here is DFT's. In the crystal the plane's lattice and the cell's lean were held, and its height relaxed on the coarser mesh, so the traction at no opening isn't quite zero. Moments were tried with the guest in the crystal. In the guest's relaxations, the host's own atoms were given moments only on a face whose clean form has some. Proposed forms in which a layer peels off were left out, since in a metastable crystal they begin another phase. So were clean faces on which the search's heat or hard shakes had put an atom on another element's site, or sunk one metal below another, which takes diffusion. The slab's middle, with 8 of its atoms, was held as in the crystal. The rest was relaxed on 12 k-points, and the energy is on 32 k-points, with Methfessel–Paxton smearing of 0.2 eV and, where its faces differ, a dipole correction. A relaxation had that only if the slab has a gap and its two vacuum levels differ by over 1 eV. The closed cell has the same points in the plane, and its cut was opened by lengthening its third vector, with fewer points along that as it opens, which can move the curve's tail by up to 3% of the work. All values are from plane waves to 600 eV and the PAW datasets Ru_sv_GW, Al and W_sv_GW. Stresses were corrected for the basis's Pulay stress. Moments, parallel on each face, were tried on any d elements among the atoms that lose bonds. A magnetic state is given if it's over 4 meV lower, so where moments are just setting in, a traction can be too high by a few per cent of the peak. PBEsol, RPBE and r²SCAN+rVV10 repeated the key energies, and the traction at r²SCAN's peak, as single points on its structures, strained to their own lattices, but for r²SCAN+rVV10, which is on r²SCAN's. The other functionals had the starting moments of r²SCAN's magnetic states, and tried no others. Bader's charges are from critic2. Neighbours are listed out to 3.15 Å, or to 1.22 times the nearest one's distance if that is more, and gaps are those on the k-mesh. There is no spin–orbit coupling, zero-point motion or temperature.", "known_errors": "Values of this sort haven't been checked against measurements. In a few tests, a finer k-mesh, a thicker slab or single points in a second code, our DFT code, moved a guest's change in the relaxed work by about 0.01 eV, or under 1% of its cell's work. A harder search of 9 random cases moved none by over 0.01 eV. Those forms are included, but a face, or a guest on a site, may have a lower one too. The changes in the rigid work and the traction depend far more on the guest's form, and on how it lies to the cut: with N in AlN, two equally low forms give the first as 0.0 and −1.0 eV. ", "doubts": ["Some of these results are doubtful; see the notes after them."], "change_in_the_relaxed_work_eV_per_guest": {"r2SCAN": 0.77, "PBEsol": 0.68, "RPBE": 0.66, "r2SCAN+rVV10": 0.83}, "agreement_on_that_change": "The methods agree on the sign. They span 0.17 eV, or 23% of their mean size.", "change_in_the_relaxed_work_percent": {"r2SCAN": 5.1, "PBEsol": 4.3, "RPBE": 5.0, "r2SCAN+rVV10": 4.9}, "change_in_the_rigid_work_eV_per_guest": {"r2SCAN": 0.91, "PBEsol": 0.84, "RPBE": 0.81, "r2SCAN+rVV10": 0.98}, "change_in_the_peak_traction_percent": {"r2SCAN": 6.2, "PBEsol": 6.4, "RPBE": 6.7, "r2SCAN+rVV10": 6.4}, "agreement_on_the_traction's_change": "The methods agree on the sign. They span 0.5 percentage points, or 8% of their mean size.", "relaxed_work_of_separation_J_per_m2": {"with_guests": {"r2SCAN": 5.11, "PBEsol": 5.28, "RPBE": 4.33, "r2SCAN+rVV10": 5.7}, "clean": {"r2SCAN": 4.87, "PBEsol": 5.06, "RPBE": 4.12, "r2SCAN+rVV10": 5.44}}, "peak_traction_GPa": {"with_guests": {"r2SCAN": 37.5, "PBEsol": 37.1, "RPBE": 32.1, "r2SCAN+rVV10": 39.0}, "clean": {"r2SCAN": 35.3, "PBEsol": 34.9, "RPBE": 30.1, "r2SCAN+rVV10": 36.6}}, "cut": {"bonds_broken_in_the_cell": "16 Ru–Al of 2.58 Å, 8 Ru–Ru of 2.98 Å, 8 Al–Al of 2.98 Å", "outermost_atoms": "4 Ru + 4 Al on both faces", "gap_between_its_atomic_planes_ang": 2.11}, "perfect_crystal_r2SCAN": {"space_group": "Pm-3m (221)", "conventional_cell_to_which_the_indices_refer": {"a_ang": 2.981}, "atoms": [{"element": "Ru", "neighbours_ang": "8 Al at 2.582, 6 Ru at 2.981", "bader_charge_e": -2.05}, {"element": "Al", "neighbours_ang": "8 Ru at 2.582, 6 Al at 2.981", "bader_charge_e": 2.05}]}, "guest_in_the_crystal_r2SCAN": {"distance_from_the_cut's_middle_ang": 1.06, "neighbours_ang": "8 Ru at 2.595, 2 Al at 2.966, 4 Al at 3.005", "bader_charge_e": 0.91, "expansion_along_the_normal_ang": 0.04, "starts_on_the_coarser_mesh": [{"start": "one of the search's", "ended": "as the one given"}], "structure": {"cell_ang": [[5.962, -4.216, 0.0], [5.962, 4.216, 0.0], [0.0, -2.108, 14.796]], "atoms_ang": ["Ru 0.010 2.106 1.051", "Al -1.490 0.015 1.067", "Ru 0.001 4.225 3.173", "Al -1.490 2.111 3.175", "Ru -0.001 6.322 5.288", "Al -1.490 4.215 5.283", "Ru -0.004 8.432 7.389", "Al -1.490 6.325 7.399", "Ru -0.001 10.547 9.511", "Al -1.490 8.428 9.508", "Ru 0.002 12.648 11.612", "Al -1.490 10.525 11.615", "Ru 0.006 14.763 13.739", "Ru 2.979 2.107 1.070", "Al 1.490 -0.002 1.069", "Ru 2.982 4.208 3.171", "Al 1.468 2.108 3.193", "Ru 2.985 6.323 5.294", "Al 1.490 4.215 5.285", "Ru 2.982 8.433 7.394", "Al 1.490 6.324 7.397", "Ru 2.980 10.530 9.509", "Al 1.468 8.431 9.490", "Ru 2.971 12.649 11.632", "Al 1.490 10.541 11.613", "Ru 2.975 14.747 13.740", "Al 1.475 12.647 13.739", "Ru 5.964 2.107 1.070", "Al 4.471 -0.017 1.071", "Ru 5.961 4.208 3.171", "Al 4.471 2.106 3.180", "Ru 5.958 6.323 5.294", "Al 4.471 4.215 5.277", "Ru 5.961 8.433 7.394", "Al 4.471 6.324 7.405", "Ru 5.963 10.530 9.509", "Al 4.471 8.433 9.502", "Ru 5.972 12.649 11.632", "Al 4.471 10.557 11.611", "Ru 5.968 14.747 13.740", "Al 4.471 12.647 13.739", "Ru 8.933 2.106 1.051", "Al 7.453 -0.002 1.069", "Ru 8.942 4.225 3.173", "Al 7.475 2.108 3.193", "Ru 8.944 6.322 5.288", "Al 7.453 4.215 5.285", "Ru 8.947 8.432 7.389", "Al 7.453 6.324 7.397", "Ru 8.944 10.547 9.511", "Al 7.475 8.431 9.490", "Ru 8.941 12.648 11.612", "Al 7.453 10.541 11.613", "Ru 8.937 14.763 13.739", "Al 7.468 12.647 13.739", "W -1.490 12.647 13.739"]}}, "guest_on_a_face_r2SCAN": {"face": "upper", "height_over_the_host's_outermost_atom_ang": -0.14, "neighbours_ang": "2 Ru at 2.489, 4 Ru at 2.569, 2 Al at 2.941, 2 Al at 2.978", "bader_charge_e": 0.68, "moment_muB": 0.0, "work_function_eV": {"upper_face": 4.87, "lower_face": 4.79}, "moment_muB_per_cell": 1.38, "starts_on_the_coarser_mesh": [{"start": "one of the search's", "ended": "as the one given"}], "structure": {"cell_ang": [[5.962, -4.216, 0.0], [5.962, 4.216, 0.0], [0.0, 0.0, 25.1]], "atoms_ang": ["Ru -0.001 2.107 6.252", "Al -1.490 -0.001 6.294", "Ru 0.001 4.215 8.373", "Al -1.490 2.107 8.353", "Ru 0.001 6.322 10.457", "Al -1.490 4.215 10.468", "Ru 0.001 8.430 12.574", "Al -1.490 6.323 12.574", "Ru 0.000 10.551 14.695", "Al -1.490 8.430 14.690", "Ru -0.001 12.646 16.805", "Al -1.490 10.501 16.789", "Ru 0.010 14.729 18.915", "Ru 2.983 2.107 6.252", "Al 1.491 -0.001 6.294", "Ru 2.981 4.215 8.371", "Al 1.491 2.107 8.352", "Ru 2.981 6.324 10.457", "Al 1.492 4.215 10.468", "Ru 2.982 8.430 12.574", "Al 1.491 6.323 12.574", "Ru 2.983 10.525 14.695", "Al 1.464 8.430 14.664", "Ru 2.964 12.646 16.799", "Al 1.491 10.538 16.788", "Ru 2.973 14.779 18.915", "Al 1.485 12.646 18.935", "Ru 5.961 2.107 6.252", "Al 4.472 -0.001 6.297", "Ru 5.963 4.215 8.371", "Al 4.472 2.107 8.353", "Ru 5.963 6.324 10.457", "Al 4.472 4.215 10.464", "Ru 5.963 8.430 12.574", "Al 4.472 6.323 12.574", "Ru 5.962 10.525 14.695", "Al 4.472 8.430 14.681", "Ru 5.980 12.646 16.799", "Al 4.472 10.576 16.789", "Ru 5.972 14.779 18.915", "Al 4.472 12.646 18.874", "Ru 8.945 2.107 6.252", "Al 7.453 -0.001 6.294", "Ru 8.943 4.215 8.373", "Al 7.453 2.107 8.352", "Ru 8.943 6.322 10.457", "Al 7.452 4.215 10.468", "Ru 8.944 8.430 12.574", "Al 7.453 6.323 12.574", "Ru 8.945 10.551 14.695", "Al 7.480 8.430 14.664", "Ru 8.945 12.646 16.805", "Al 7.453 10.538 16.788", "Ru 8.934 14.729 18.915", "Al 7.459 12.646 18.935", "W -1.490 12.646 18.800"]}}, "clean_slab_r2SCAN": {"work_function_eV": 4.8, "moment_muB_per_cell": 2.61, "largest_move_from_the_crystal's_sites_ang": 0.04}, "rigid_opening_with_guests_r2SCAN": {"columns": ["opening_ang", "energy_J_per_m2", "traction_GPa", "largest_moment_muB"], "rows": ["0 | 0.0 | 0.06 | –", "0.25 | 0.414 | 28.9 | –", "0.45 | 1.085 | 36.8 | –", "0.54 | 1.419 | 37.5 | –", "0.65 | 1.827 | 36.7 | 0.24", "0.9 | 2.683 | 31.4 | 0.33", "1.4 | 3.9 | 17.9 | 0.39", "2.2 | 4.775 | 6.01 | 0.39", "apart | 5.167 | – | 0.38"]}, "rigid_opening_clean_r2SCAN": {"columns": ["opening_ang", "energy_J_per_m2", "traction_GPa", "largest_moment_muB"], "rows": ["0 | 0.0 | 0.04 | –", "0.25 | 0.389 | 27.1 | –", "0.45 | 1.019 | 34.6 | –", "0.53 | 1.299 | 35.3 | –", "0.65 | 1.712 | 34.2 | 0.27", "0.9 | 2.511 | 29.4 | 0.34", "1.4 | 3.653 | 16.9 | 0.35", "2.2 | 4.492 | 5.88 | 0.33", "apart | 4.876 | – | 0.32"]}, "notes_on_the_results": {"doubts": ["From either of two starts, a single point for PBEsol's value kept under half the moments of the state that it repeats, so it may be another magnetic state's.", "From either of two starts, a single point for RPBE's value kept under half the moments of the state that it repeats, so it may be another magnetic state's.", "r²SCAN gave the host's atoms at the faces moments of up to 0.38 μB, though the crystal isn't a magnet. It tends to overstate metals' magnetism."]}, "run_times": ["r²SCAN relaxation of the crystal, in VASP (2 atoms): 242 s on 16 vCPUs (AMD EPYC).", "a search of cuts and their faces on the learned potential PET-MAD (14 atoms): 96 s on 16 vCPUs (AMD EPYC).", "r²SCAN relaxation of a slab, in VASP, 2 runs (14 atoms): 678 to 755 s each on 16 vCPUs (AMD EPYC, Intel Xeon).", "r²SCAN relaxation of a slab, from a shake, in VASP (14 atoms): 1,520 s on 16 vCPUs (AMD EPYC).", "a search of faces in a wider cell on the learned potential PET-MAD (56 atoms): 302 s on 16 vCPUs (AMD EPYC).", "r²SCAN relaxation of a slab, in VASP, 3 runs (56 atoms): 4,438 to 18,746 s each on 32 vCPUs (AMD EPYC, Intel Xeon).", "r²SCAN relaxation of a slab, from a shake, in VASP (56 atoms): 13,866 s on 32 vCPUs (AMD EPYC).", "a search of a guest's sites on the learned potential PET-MAD (56 atoms): 55 s on 16 vCPUs (Intel Xeon).", "r²SCAN single point of the closed cell, in VASP, 3 runs (56 atoms): 1,090 to 2,026 s each on 32 vCPUs (AMD EPYC, Intel Xeon).", "r²SCAN single point of a slab, in VASP, 6 runs (56 atoms): 4,129 to 28,841 s each on 32 vCPUs (AMD EPYC, Intel Xeon).", "r²SCAN single point of a partly opened cut, in VASP, 14 runs (56 atoms): 2,620 to 10,807 s each on 32 vCPUs (AMD EPYC, Intel Xeon).", "PBEsol relaxation of the crystal, in VASP (2 atoms): 28 s on 16 vCPUs (AMD EPYC).", "PBEsol single point of the closed cell, in VASP, 2 runs (56 atoms): 920 to 3,446 s each on 32 vCPUs (AMD EPYC, Intel Xeon).", "PBEsol single point of a slab, in VASP, 8 runs (56 atoms): 2,849 to 9,225 s each on 32 vCPUs (AMD EPYC, Intel Xeon).", "PBEsol single point of a partly opened cut, in VASP, 2 runs (56 atoms): 1,486 to 1,915 s each on 32 vCPUs (AMD EPYC).", "RPBE relaxation of the crystal, in VASP (2 atoms): 31 s on 16 vCPUs (AMD EPYC).", "RPBE single point of the closed cell, in VASP, 2 runs (56 atoms): 760 to 1,485 s each on 32 vCPUs (AMD EPYC, Intel Xeon).", "RPBE single point of a slab, in VASP, 8 runs (56 atoms): 4,161 to 8,494 s each on 32 vCPUs (AMD EPYC, Intel Xeon).", "RPBE single point of a partly opened cut, in VASP, 2 runs (56 atoms): 1,496 to 1,980 s each on 32 vCPUs (AMD EPYC, Intel Xeon).", "r²SCAN+rVV10 single point of the closed cell, in VASP, 2 runs (56 atoms): 1,359 to 1,974 s each on 32 vCPUs (AMD EPYC, Intel Xeon).", "r²SCAN+rVV10 single point of a slab, in VASP, 6 runs (56 atoms): 3,779 to 9,345 s each on 32 vCPUs (AMD EPYC, Intel Xeon).", "r²SCAN+rVV10 single point of a partly opened cut, in VASP, 2 runs (56 atoms): 1,519 to 1,692 s each on 32 vCPUs (AMD EPYC, Intel Xeon).", "r²SCAN relaxation of the crystal with its guest, in VASP (56 atoms): 2,636 s on 32 vCPUs (Intel Xeon).", "r²SCAN trial of moments, in VASP (56 atoms): 2,691 s on 32 vCPUs (Intel Xeon)."]}